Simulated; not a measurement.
{"formula": "Ge3O4", "space_group": "Pbam", "property": "band gap", "method": {"name": "HSE06, without phonons or spin–orbit coupling, but for the values that name the coupling", "program": "dft", "known_error": "In our tests on 31 oxides and halides of Zn, Cd, Ga, In, Ge, Sn or Sb, HSE06's gap was nearly always narrower than the measured one, by 0.55 eV on average."}, "notes": ["HSE06's band edges were sought on its k-mesh, at points where the ground state's bands lie at or near their edges, and where its own levels pointed to a narrower gap. So a place that symmetry doesn't fix is usually taken from those bands, and is only rough.", "Coordinates of k are in the reciprocal axes of the conventional cell."], "caution": "The crystal's structure or ground state is in some doubt; see the notes after the results.", "values": {"band_gap_eV": 2.33, "gap_type": "indirect", "valence_top_at": "zone-boundary point k = (0, 0, 0.5)", "conduction_bottom_at": "near k = (0, 0.28, 0.5)", "least_direct_gap_eV": 2.37, "least_direct_gap_at": "near k = (0, 0.2, 0.5)", "band_gap_with_spin_orbit_eV": 2.33}, "structure": {"cell": {"a": 8.448, "b": 7.383, "c": 2.903}, "sites": [["Ge", "2a", 0, 0, 0], ["Ge", "4h", 0.1616, 0.3553, 0.5], ["O", "4g", 0.1638, 0.1777, 0], ["O", "4h", 0.1014, 0.8758, 0.5]], "relaxed_in": "r²SCAN", "starting_structure": "a guess, made by putting other elements into another crystal's structure, and relaxing or resizing it with learned potentials"}, "ground_state": {"method": "r²SCAN", "program": "dft", "energy_above_hull_meV_per_atom": 173, "band_gap_eV": 1.88, "magnetic_order": "none"}, "notes_on_the_results": {"notes": ["At their nearest, the two edges' k-points lie 0.24 Å⁻¹ apart.", "Spin–orbit coupling doesn't change the gap in r²SCAN on this structure, and so is taken not to change HSE06's.", "The remaining notes are on the crystal's structure and ground state.", "The crystal's relaxation moved far from the starting structure.", "Another structure of this formula, one built by analogy with a form of Pb₃O₄, in space group P4_2/mbc, lies 73 meV per atom below the crystal."]}, "run_times": {"this_property": ["HSE06 single point with band energies (14 atoms, 48 k-points, bands at 3 k-points): 16 s on 16 vCPUs (AMD EPYC).", "r²SCAN+SOC single point with band energies (14 atoms, 60 k-points, with a search for the band edges over many further k-points): 10 s on 16 vCPUs (AMD EPYC).", "Together these used 6.9 vCPU-minutes.", "Of these, the runs added for a study of the band edges with spin–orbit coupling (methods run: r²SCAN+SOC) used 2.7 vCPU-minutes.", "A calculation may also rest on runs that weren't added for it."]}}